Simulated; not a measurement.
{"property": "nucleation of a metal on a surface: a small cluster, flat against heaped", "metal": "Zn", "atoms": 6, "substrate": "bare InP(110)", "series": ["Zn clusters on bare InP(110), by the number of atoms", "Clusters of 6 atoms on bare InP(110), by the metal", "Clusters of 6 Zn atoms, by the substrate"], "slab": "The slab was cut from the bulk crystal, with 5 atomic layers and a bare, relaxed back. The lowest 2 are held. Its cell has 60 atoms.", "method": "Plane-wave PAW DFT, with a dipole correction, a 2×2 k-mesh shifted off Γ and 0.03 eV of Gaussian smearing, from which the energies are extrapolated to none. r²SCAN+rVV10 (cutoff 450 eV) chose the structures. PBEsol (420 eV) and rev-vdW-DF2 (420 eV) relaxed those again wherever they give a value, with no wider search. All are on r²SCAN+rVV10's lattice. HSE06+D3(BJ) (420 eV) gives single points on r²SCAN+rVV10's structures. In the DFT code each final energy had a search for lower electronic states with collinear spins, which doesn't try every magnetic order. There is no spin–orbit, zero-point or thermal term, and no vibrations were calculated. The free atom is in each method's lowest state, which needn't be the real atom's.", "search": "The learned potentials PET-MAD-S v1.6.0 and PET-OMat-S v1.0.0 (with D3) and a third one relaxed 530 random, grown and altered starts, and any that split or came within 4.3 Å of its periodic image was dropped. r²SCAN+rVV10 at 450 eV on a 1×1 k-mesh shifted off Γ began to relax 23 of their low structures, and went on with 6, of which 2 had the full settings. A potential also chose some of the relaxations' steps, but every structure here ends on DFT's own forces (at most 0.06 eV/Å, or 0.08 in the other relaxed methods).", "definitions": "A cluster is heaped if an atom sits on top of others, or stands over 1.2 Å above one and clearly further from the slab, so an upright one counts. Any other is called flat, and can be tilted, puckered or even three-dimensional. Either may be a saddle. One under which a bond of the slab has parted counts apart, as reacted. Reactions, alloying and defects weren't searched for. But for their difference, the energies are of the lower of flat and heaped, and a positive binding is a gain.", "known_errors": "This method missed our own marks against measurements. In r²SCAN+rVV10, dimers' binding on metals had a median error of 47% (0.09 eV; always guessing the measured median gives 34%), too strong in 6 of 14, with the right sign in 10 of 11 changes over 0.1 eV. Lone atoms' binding, nearly all on metals, had a median error of 26% (0.53 eV; always guessing the measured median gives 15%), too strong in 21 of 26, with the right sign in 48 of 62 changes over 0.1 eV. Whether the flat cluster of six is the lower gave the observed wetting in 50 of 59 pairs, and wrongly said 'wets' in 9 and 'does not wet' in 0, while guessing that metals alone are wetted gets 50. No nitride, silica or passivated face was among these. A search of twice the effort from another seed, on 25 random pairs of this sort, ended over 0.1 eV lower for 8 of 129 structures and as much higher for 1 (by at most 1.2 eV, or 11% of that one's binding against free atoms). It found 6 forms that the first hadn't, and missed 3. With a denser mesh (and a metal one layer thicker) or a wider sheet, the binding per atom of 12 clusters of four against free atoms moved by at most 0.09 eV (2%). Heaped less flat moved by at most 0.11 eV (10% of its mean size), but for one case whose new search missed the lowest heap, by 2.0 eV.", "doubts": ["Some of these results are doubtful; see the notes after them."], "note": "Its flat form's atoms differ in height by 2.1 Å, so that form isn't a level layer.", "energies_eV": {"heaped less flat, for the whole cluster (positive if flat is lower)": {"r²SCAN+rVV10": 0.04, "PBEsol": -0.02, "rev-vdW-DF2": 0.05, "HSE06+D3(BJ)": 0.03}, "binding per atom, against lone adatoms": {"r²SCAN+rVV10": 0.08, "PBEsol": 0.09, "rev-vdW-DF2": 0.0, "HSE06+D3(BJ)": 0.04}, "binding of the last atom, against a lone adatom": {"r²SCAN+rVV10": 0.23, "PBEsol": 0.24, "rev-vdW-DF2": 0.13}, "energy per atom over the bulk metal": {"r²SCAN+rVV10": 0.5, "PBEsol": 0.48, "rev-vdW-DF2": 0.35}, "binding per atom, against free atoms": {"r²SCAN+rVV10": 1.18, "PBEsol": 1.1, "rev-vdW-DF2": 0.75, "HSE06+D3(BJ)": 1.08}, "binding against two clusters, of 4 and 2 atoms": {"r²SCAN+rVV10": 0.61, "PBEsol": 0.55, "HSE06+D3(BJ)": 0.48}, "binding against two clusters, of 3 and 3 atoms": {"r²SCAN+rVV10": 0.06, "PBEsol": -0.13, "rev-vdW-DF2": -0.21}}, "agreement_on_the_sign": {"heaped less flat, for the whole cluster (positive if flat is lower)": "too close to tell, as a value is within 0.05 eV of zero", "binding per atom, against lone adatoms": "too close to tell, as a value is within 0.04 eV of zero"}, "structures_in_r²SCAN+rVV10": {"surface_cell_ang": [[12.49, 0.0], [0.0, 11.77]], "flat": {"shape": "three-dimensional", "raised_atoms": 0, "distances_between_neighbours_ang": [2.33, 2.41, 2.43, 2.52, 2.92, 3.28], "each_atom's_nearest_in_the_slab_ang": ["P 2.30", "P 3.01, In 3.31", "P 2.40, In 2.61", "P 2.49, P 2.59, In 2.63", "In 2.67, P 2.69, In 2.91", "P 2.29"], "heights_over_the_clean_slab's_highest_atom_but_H_ang": [1.65, 2.68, 0.87, 0.55, 1.78, 0.67], "largest_move_of_a_slab_atom_but_H_ang": 0.82, "bader_charge_e": 1.24, "atoms'_Hirshfeld_moments_muB": [0.0, 0.0, 0.0, 0.0, 0.0, 0.0], "moment_of_the_cell_muB": 0.0, "highest_filled_and_lowest_empty_level_on_the_mesh_from_the_vacuum_eV": [-4.7, -3.51], "binding_within_the_cluster_lifted_off_and_frozen_eV": 0.62, "binding_of_that_frozen_cluster_to_the_slab_eV": 6.48, "distance_to_its_periodic_image_ang": 5.9, "atoms_from_its_middle_ang": ["Zn -2.62 0.96 0.29", "Zn -0.65 0.02 1.31", "Zn -0.65 2.31 -0.50", "Zn 2.59 1.90 -0.82", "Zn 0.83 -1.53 0.41", "Zn 0.51 -3.67 -0.70"], "nearest_slab_atoms_ang": ["P 0.58 -5.80 -1.54", "P -3.57 -0.01 -1.57", "P 0.63 0.48 -1.37", "P 4.46 0.20 -1.39", "In -1.59 4.54 -1.49", "In 2.74 4.45 -1.43", "In 2.62 -1.59 -1.55", "In -1.39 -1.60 -1.47", "P 2.57 3.08 -3.70", "In 0.51 -4.48 -3.74", "P -1.58 3.08 -3.67"]}, "heaped": {"shape": "three-dimensional", "raised_atoms": 1, "distances_between_neighbours_ang": [2.37, 2.41, 2.45, 2.55, 2.55, 3.22, 3.22], "each_atom's_nearest_in_the_slab_ang": ["P 2.31", "P 2.46, P 2.55, In 2.73", "P 2.47, P 2.55, In 2.74", "In 2.77, P 2.79, In 2.79", "P 2.91", "P 2.98, In 3.15, In 3.17"], "heights_over_the_clean_slab's_highest_atom_but_H_ang": [0.69, 0.48, 0.48, 1.86, 2.72, 1.57], "largest_move_of_a_slab_atom_but_H_ang": 0.82, "bader_charge_e": 1.27, "atoms'_Hirshfeld_moments_muB": [0.0, 0.0, 0.0, 0.0, 0.0, 0.0], "moment_of_the_cell_muB": 0.0, "highest_filled_and_lowest_empty_level_on_the_mesh_from_the_vacuum_eV": [-4.62, -3.99], "binding_within_the_cluster_lifted_off_and_frozen_eV": 0.83, "binding_of_that_frozen_cluster_to_the_slab_eV": 6.23, "distance_to_its_periodic_image_ang": 5.4, "atoms_from_its_middle_ang": ["Zn 0.01 -3.97 -0.61", "Zn 2.06 1.45 -0.82", "Zn -2.05 1.45 -0.82", "Zn -0.02 -1.82 0.56", "Zn 0.00 0.39 1.42", "Zn 0.01 2.50 0.27"], "nearest_slab_atoms_ang": ["P 0.00 -6.13 -1.44", "P 3.84 -0.15 -1.38", "P -3.85 -0.15 -1.38", "P 0.00 0.08 -1.47", "In 2.11 4.12 -1.44", "In -2.12 4.11 -1.44", "In -1.95 -1.96 -1.42", "In 1.94 -1.96 -1.42", "P 2.06 2.72 -3.66", "P -2.07 2.72 -3.66", "In -0.01 -4.82 -3.67"]}}, "states_in_HSE06+D3(BJ)": {"flat": {"moment_of_the_cell_muB": 0.0, "highest_filled_and_lowest_empty_level_on_the_mesh_from_the_vacuum_eV": [-4.71, -3.25]}, "heaped": {"moment_of_the_cell_muB": 0.0, "highest_filled_and_lowest_empty_level_on_the_mesh_from_the_vacuum_eV": [-4.6, -3.75]}, "clean slab": {"band_edges_from_the_vacuum_on_a_2x2_mesh_through_Gamma_eV": [-5.6, -3.9]}, "D3's_part_of_heaped_less_flat_which_can_jump_with_coordination_eV": -0.06}, "lone_adatom": {"binding_against_the_free_atom_eV": {"r²SCAN+rVV10": 1.1, "PBEsol": 1.01, "rev-vdW-DF2": 0.75, "HSE06+D3(BJ)": 1.04}, "in_r²SCAN+rVV10": {"each_atom's_nearest_in_the_slab_ang": ["P 2.45, In 2.63"], "heights_over_the_clean_slab's_highest_atom_but_H_ang": [0.74], "largest_move_of_a_slab_atom_but_H_ang": 0.58, "bader_charge_e": 0.25, "atoms'_Hirshfeld_moments_muB": [0.0], "moment_of_the_cell_muB": 0.0, "highest_filled_and_lowest_empty_level_on_the_mesh_from_the_vacuum_eV": [-5.3, -3.65]}}, "free_atom's_unpaired_electrons": {"r²SCAN+rVV10": 0.0, "PBEsol": 0.0, "rev-vdW-DF2": 0.0, "HSE06+D3(BJ)": 0.0}, "bulk_metal_cohesive_energy_eV": {"r²SCAN+rVV10": 1.69, "PBEsol": 1.58, "rev-vdW-DF2": 1.1}, "clean_slab_in_r²SCAN+rVV10": {"band_edges_from_the_vacuum_on_a_2x2_mesh_through_Gamma_eV": [-5.41, -4.07]}, "other_runs": "Those of the lone adatom, the clean slab and the other references are in this pair's record of two atoms, and each smaller cluster's in its own.", "notes_on_the_results": {"doubts": ["The lone adatom is only metastable. A separate search found one that stretches or opens a bond of the surface, and is more strongly bound by 0.42 eV in r²SCAN+rVV10 (28% of its binding)."]}, "run_times": ["relaxations with a learned potential, and not DFT, 5 runs (66 atoms): 1 to 24 s each on one shared H100.", "search for a cluster's structures on the learned potential PET-MAD-S v1.6.0 (66 atoms): 554 s on 8 vCPUs (AMD EPYC).", "search for a cluster's structures on the learned potential PET-OMat-S v1.0.0 (66 atoms): 534 s on 8 vCPUs (AMD EPYC).", "r²SCAN+rVV10 points of a first look at a cluster, in the DFT code, 10 runs (66 atoms): 11 to 15 s each on one H100.", "r²SCAN+rVV10 points of a first look at a cluster (first steps chosen on PET-MAD-S v1.6.0, corrected to them), in the DFT code, 8 runs (66 atoms): 18 to 28 s each on one H100.", "r²SCAN+rVV10 points of a first look at a cluster (first steps chosen on PET-OMat-S v1.0.0, corrected to them), in the DFT code, 5 runs (66 atoms): 17 to 24 s each on one H100.", "r²SCAN+rVV10 points that relax a cluster, in the DFT code, 3 runs (66 atoms): 10 to 13 s each on one H100.", "r²SCAN+rVV10 points that relax a cluster (first steps chosen on PET-MAD-S v1.6.0, corrected to them), in the DFT code, 3 runs (66 atoms): 15 to 23 s each on one H100.", "r²SCAN+rVV10 points that relax a cluster, with the search for lower states, in the DFT code (66 atoms): 19 s on one H100.", "r²SCAN+rVV10 points that relax a cluster, with the search for lower states (first steps chosen on PET-MAD-S v1.6.0, corrected to them), in the DFT code (66 atoms): 26 s on one H100.", "PBEsol points that relax a cluster, with the search for lower states, in the DFT code (66 atoms): 17 s on one H100.", "rev-vdW-DF2 points that relax a cluster, with the search for lower states, in the DFT code (66 atoms): 18 s on one H100.", "HSE06+D3(BJ) single point of a cluster on its slab, with the search for lower states, in the DFT code, 2 runs (66 atoms): 32 to 45 s each on one H100.", "r²SCAN+rVV10 single points of a cluster lifted off its slab, with the search for lower states, in the DFT code, 2 runs (6 atoms): 10 to 12 s each on one H100.", "PBEsol points that relax a cluster, with the search for lower states (first steps chosen on PET-MAD-S v1.6.0, corrected to them), in the DFT code (66 atoms): 19 s on one H100.", "rev-vdW-DF2 points that relax a cluster, with the search for lower states (first steps chosen on PET-MAD-S v1.6.0, corrected to them), in the DFT code (66 atoms): 23 s on one H100."]}